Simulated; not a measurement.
{"subject": "Diffusion of the Sc vacancy along the coincidence interface of Al3Sc(111) with two sheets of graphene", "series": ["Vacancies, alone or with a guest, diffusing along the coincidence interface of Al3Sc(111) with two sheets of graphene, in which the moving element changes", "Diffusion of the Sc vacancy along interfaces of Al3Sc (L12), in which the liner or cap changes"], "method": "Plane-wave PAW r²SCAN+rVV10, at a cutoff of 390 eV, with no spin–orbit coupling, zero-point energy, tunnelling or entropy. The periodic cell has 136 sites and one defect, 10.0 Å from its images. Its size is fixed, as are the atoms at its second interface, 15.6 Å away through the Al3Sc and 7.0 Å on the other side. The sheets were kept from sliding as a whole. The perfect crystal's cell has 108 sites, and meshes that are about as dense. A learned potential proposed the defect's forms and the hops between them, some of several atoms at once, from 4.5 Å into the Al3Sc, where heights are negative, to 1.0 Å beyond the interface. An optimiser of ours then relaxed on r²SCAN+rVV10's forces the forms that might be lowest, and the forms and saddles of the lowest routes, aiming at 0.03 eV/Å, on 4 k-points and with a Gaussian smearing of 0.25 eV. Those runs had no spin. For some lesser hop it found only a path that stays under the route's top, and no saddle. Hops in which atoms pass from site to site in a ring round the cell, or that take an antisite about half its width from the rest of the defect, were left out. Each relaxed hop was traced from end to end, in steps that move no atom by more than about 1 Å, so a short one may have no points but its ends and its top. No frequencies were calculated. Each energy is a single point on 28 k-points, with a search for lower electronic states, extrapolated from a smearing of 0.15 eV. There the program solves a few k-points and interpolates to the rest, and the search's trials take a coarser mesh. The other methods are such single points on r²SCAN+rVV10's deciding structures, on 28 k-points, scaled to their own volume of Al3Sc: rev-vdW-DF2 (390 eV, lengths × 1.0035) and RPBE+D4 (390 eV, lengths × 0.9961). Lengths, charges and moments are r²SCAN+rVV10's. A route is a chain of hops that carries the defect on without end, at least partly along the named direction, and its migration barrier is its highest point over that defect's lowest form. Either element could hop into the vacancy, making antisites near it (up to three in the search's starts), so the defect is any such group that lacks one Sc atom, and it travels whole. Routes that need a second vacancy are left out. The clean interface has the crystal's composition, and a strongly bound defect may mean that a real one doesn't. Each migration barrier counts from the lowest state in its own cell, so where the interface binds the mover it can have a higher one than the crystal and still carry more.", "known_errors": "In random cases without a gap, a second search, twice as hard and on another potential, changed the easiest direction's value by 0.03 eV on average (2% of the mean value), and by over 0.1 eV in 4 of 32, and the other direction's by 0.02 eV on average (1% of the mean value), and by over 0.1 eV in 3 of 32. In tests, mostly of metals' grain boundaries, a new search in a cell of about twice the area changed the easiest direction's value by 0.15 eV on average (8% of the mean value), and by over 0.1 eV in 7 of 12, and the other direction's by 0.13 eV on average (6% of the mean value), and by over 0.1 eV in 3 of 11. One ordered boundary or interface at 0 K isn't a real one, which is more disordered and has many routes. ", "lab_check": "This sort missed its lab check, of activation energies along wires' interfaces. Differences between liners or caps were off by 0.39 eV, or 128% of their measured size. Real liners and caps are often amorphous, and ours are crystals.", "clean_interface": {"method": "r²SCAN+rVV10", "surface_cells_of_wire_and_partner": [3, 16], "angle_between_their_shortest_lattice_vectors_deg": 30.0, "wire_strain_percent": 0, "partner_principal_strains_percent": [1.8, 1.8], "wire_thickness_A": 15.6, "partner_thickness_A": 7.0, "wire_atoms_in_a_full_layer": 12, "wire_atoms_added_at_the_interface": 0, "wires_outer_layers": [{"atoms": 12, "spacing_from_the_partners_first_layer_A": 3.65}], "pairs_across_the_interface": {"Al-C": {"shortest_A": 3.61}, "Sc-C": {"shortest_A": 3.73}}, "work_of_separation_J_m2": 0.34, "work_of_parting_one_layer_within_the_wire_J_m2": 2.62, "found_by": "learned potentials' searches over translations and the number of the wire's formula units, with the lowest forms relaxed in r²SCAN+rVV10. The orientation and termination were chosen, and the interface was kept sharp."}, "doubts": ["Some of these results are doubtful; see the notes after them."], "in_the_perfect_crystal": [{"defect": "the Sc vacancy", "searched": {"PET-MAD": {"starts": 95, "forms": 62, "paths": 67}, "r²SCAN+rVV10": {"forms": 9, "paths": 3}}, "forms": [{"form": "A", "emptiest_Sc_site_before_it_was_emptied": {"neighbours_A": {"Al": [2.89, 2.89, 2.89, 2.89, 2.89, 2.89, 2.89, 2.89, 2.89, 2.89, 2.89, 2.89]}, "next_atom_beyond_those_A": 4.08, "Voronoi_volume_A3": 17.0}, "nearest_atom_to_that_site_now_A": 2.81, "over_the_lowest_form_eV": {"r²SCAN+rVV10": 0.0}}, {"form": "B", "antisites": ["Al on Sc, 2.9 Å from the empty site"], "element_of_the_empty_site": "Al", "emptiest_Al_site_before_it_was_emptied": {"neighbours_A": {"Al": [2.89, 2.89, 2.89, 2.89, 2.89, 2.89, 2.89, 2.89], "Sc": [2.89, 2.89, 2.89, 2.89]}, "next_atom_beyond_those_A": 4.08, "Voronoi_volume_A3": 17.0}, "nearest_atom_to_that_site_now_A": 2.62, "over_the_lowest_form_eV": {"r²SCAN+rVV10": 1.62}}, {"form": "C", "antisites": ["Al on Sc, 5.0 Å from the empty site"], "element_of_the_empty_site": "Al", "emptiest_Al_site_before_it_was_emptied": {"neighbours_A": {"Al": [2.89, 2.89, 2.89, 2.89, 2.89, 2.89, 2.89, 2.89], "Sc": [2.89, 2.89, 2.89, 2.89]}, "next_atom_beyond_those_A": 4.08, "Voronoi_volume_A3": 17.0}, "nearest_atom_to_that_site_now_A": 2.86, "over_the_lowest_form_eV": {"r²SCAN+rVV10": 1.8}}, {"form": "D", "antisites": ["Al on Sc, 4.1 Å from the empty site", "Sc on Al, 2.9 Å from the empty site"], "element_of_the_empty_site": "Sc", "emptiest_Sc_site_before_it_was_emptied": {"neighbours_A": {"Al": [2.89, 2.89, 2.89, 2.89, 2.89, 2.89, 2.89, 2.89, 2.89, 2.89, 2.89, 2.89]}, "next_atom_beyond_those_A": 4.08, "Voronoi_volume_A3": 17.0}, "nearest_atom_to_that_site_now_A": 2.63, "over_the_lowest_form_eV": {"r²SCAN+rVV10": 2.87}}, {"form": "E", "antisites": ["Al on Sc, 4.1 Å from the empty site", "Sc on Al, 5.0 Å from the empty site"], "element_of_the_empty_site": "Sc", "emptiest_Sc_site_before_it_was_emptied": {"neighbours_A": {"Al": [2.89, 2.89, 2.89, 2.89, 2.89, 2.89, 2.89, 2.89, 2.89, 2.89, 2.89, 2.89]}, "next_atom_beyond_those_A": 4.08, "Voronoi_volume_A3": 17.0}, "nearest_atom_to_that_site_now_A": 2.8, "over_the_lowest_form_eV": {"r²SCAN+rVV10": 3.0}}, {"form": "F", "antisites": ["Al on Sc, 5.8 Å from the empty site", "Sc on Al, 2.9 Å from the empty site"], "element_of_the_empty_site": "Sc", "emptiest_Sc_site_before_it_was_emptied": {"neighbours_A": {"Al": [2.89, 2.89, 2.89, 2.89, 2.89, 2.89, 2.89, 2.89, 2.89, 2.89, 2.89, 2.89]}, "next_atom_beyond_those_A": 4.08, "Voronoi_volume_A3": 17.0}, "nearest_atom_to_that_site_now_A": 2.76, "over_the_lowest_form_eV": {"r²SCAN+rVV10": 3.03}}, {"form": "G", "antisites": ["Al on Sc, 5.8 Å from the empty site", "Sc on Al, 5.0 Å from the empty site"], "element_of_the_empty_site": "Sc", "emptiest_Sc_site_before_it_was_emptied": {"neighbours_A": {"Al": [2.89, 2.89, 2.89, 2.89, 2.89, 2.89, 2.89, 2.89, 2.89, 2.89, 2.89, 2.89]}, "next_atom_beyond_those_A": 4.08, "Voronoi_volume_A3": 17.0}, "nearest_atom_to_that_site_now_A": 2.79, "over_the_lowest_form_eV": {"r²SCAN+rVV10": 3.04}}, {"form": "H", "antisites": ["Al on Sc, 4.1 Å from the empty site", "Sc on Al, 2.9 Å from the empty site"], "element_of_the_empty_site": "Sc", "emptiest_Sc_site_before_it_was_emptied": {"neighbours_A": {"Al": [2.89, 2.89, 2.89, 2.89, 2.89, 2.89, 2.89, 2.89, 2.89, 2.89, 2.89, 2.89]}, "next_atom_beyond_those_A": 4.08, "Voronoi_volume_A3": 17.0}, "nearest_atom_to_that_site_now_A": 2.55, "over_the_lowest_form_eV": {"r²SCAN+rVV10": 3.17}}, {"form": "I", "antisites": ["Al on Sc, 2.9 Å from the empty site", "Al on Sc, 2.9 Å from the empty site", "Sc on Al, 4.1 Å from the empty site"], "element_of_the_empty_site": "Al", "emptiest_Al_site_before_it_was_emptied": {"neighbours_A": {"Al": [2.89, 2.89, 2.89, 2.89, 2.89, 2.89, 2.89, 2.89], "Sc": [2.89, 2.89, 2.89, 2.89]}, "next_atom_beyond_those_A": 4.08, "Voronoi_volume_A3": 17.0}, "nearest_atom_to_that_site_now_A": 2.54, "over_the_lowest_form_eV": {"r²SCAN+rVV10": 3.81}}], "main_hops": [{"hop": 1, "between_forms": ["A", "B"], "atoms_that_move_A": [["Al", 2.55]], "Al_at_the_top": {"neighbours_A": {"Al": [2.61, 2.61, 2.61, 2.61, 2.92, 2.92]}, "next_atom_beyond_those_A": 3.34, "Voronoi_volume_A3": 20.0, "Bader_charge_e": -0.18}, "top_over_its_two_ends_eV": {"r²SCAN+rVV10": [1.69, 0.07]}, "top_over_the_lowest_form_eV": {"r²SCAN+rVV10": 1.69}}, {"hop": 2, "between_forms": ["D", "B"], "atoms_that_move_A": [["Sc", 2.64]], "Sc_at_the_top": {"neighbours_A": {"Al": [2.68, 2.69, 2.72, 2.72, 2.99, 3.11, 3.22], "Sc": [3.29]}, "next_atom_beyond_those_A": 3.63, "Voronoi_volume_A3": 21.6, "Bader_charge_e": 1.27}, "top_over_its_two_ends_eV": {"r²SCAN+rVV10": [0.48, 1.73]}, "top_over_the_lowest_form_eV": {"r²SCAN+rVV10": 3.35}}, {"hop": 3, "between_forms": ["I", "D"], "atoms_that_move_A": [["Al", 2.39]], "Al_at_the_top": {"neighbours_A": {"Al": [2.61, 2.61, 2.63, 2.64, 2.93, 3.18], "Sc": [2.89]}, "next_atom_beyond_those_A": 3.31, "Voronoi_volume_A3": 20.1}, "top_over_its_two_ends_eV": {"r²SCAN+rVV10": [0.07, 1.02]}, "top_over_the_lowest_form_eV": {"r²SCAN+rVV10": 3.89}}], "lowest_route_in_any_direction": {"hops_in_a_repeat": 6, "repeat_A": 4.08, "highest_hop": 3, "migration_barrier_eV": {"r²SCAN+rVV10": 3.89, "rev-vdW-DF2": 3.38, "RPBE+D4": 3.58}}}], "at_the_interface": [{"defect": "the Sc vacancy", "searched": {"PET-MAD": {"starts": 793, "forms": 268, "paths": 443}, "r²SCAN+rVV10": {"forms": 12, "paths": 5, "further_tops_looked_at": 32}}, "forms": [{"form": "A", "emptiest_Sc_site_before_it_was_emptied": {"height_A": -4.29, "neighbours_A": {"Al": [2.87, 2.87, 2.87, 2.89, 2.89, 2.89, 2.89, 2.89, 2.89, 3.02, 3.03, 3.03]}, "next_atom_beyond_those_A": 4.06, "Voronoi_volume_A3": 17.5}, "nearest_atom_to_that_site_now_A": 2.78, "over_the_lowest_form_eV": {"r²SCAN+rVV10": 0.0}}, {"form": "B", "emptiest_Sc_site_before_it_was_emptied": {"height_A": -1.93, "neighbours_A": {"Al": [2.86, 2.86, 2.86, 2.89, 2.89, 2.89, 2.89, 2.89, 2.89]}, "next_atom_beyond_those_A": 3.73, "Voronoi_volume_A3": 20.9}, "nearest_atom_to_that_site_now_A": 2.74, "over_the_lowest_form_eV": {"r²SCAN+rVV10": 0.22}}, {"form": "C", "antisites": ["Al on Sc, 2.9 Å from the empty site"], "element_of_the_empty_site": "Al", "emptiest_Al_site_before_it_was_emptied": {"height_A": -1.79, "neighbours_A": {"Al": [2.83, 2.83, 2.94, 2.94, 2.94, 2.94], "Sc": [2.89, 2.89, 3.02]}, "next_atom_beyond_those_A": 3.89, "Voronoi_volume_A3": 21.3}, "nearest_atom_to_that_site_now_A": 2.82, "over_the_lowest_form_eV": {"r²SCAN+rVV10": 0.3}}, {"form": "D", "antisites": ["Al on Sc, 2.9 Å from the empty site"], "element_of_the_empty_site": "Al", "emptiest_Al_site_before_it_was_emptied": {"height_A": -1.79, "neighbours_A": {"Al": [2.83, 2.83, 2.94, 2.94, 2.94, 2.94], "Sc": [2.89, 2.89, 3.02]}, "next_atom_beyond_those_A": 3.89, "Voronoi_volume_A3": 21.3}, "nearest_atom_to_that_site_now_A": 2.82, "over_the_lowest_form_eV": {"r²SCAN+rVV10": 0.3}}, {"form": "E", "antisites": ["Al on Sc, 2.9 Å from the empty site"], "element_of_the_empty_site": "Al", "emptiest_Al_site_before_it_was_emptied": {"height_A": -1.79, "neighbours_A": {"Al": [2.83, 2.83, 2.94, 2.94, 2.94, 2.94], "Sc": [2.89, 2.89, 3.03]}, "next_atom_beyond_those_A": 3.61, "Voronoi_volume_A3": 21.4}, "nearest_atom_to_that_site_now_A": 2.81, "over_the_lowest_form_eV": {"r²SCAN+rVV10": 0.33}}, {"form": "F", "antisites": ["Al on Sc, 5.8 Å from the empty site"], "atoms_between_sites": ["Sc"], "element_of_the_empty_site": "Sc", "emptiest_Sc_site_before_it_was_emptied": {"height_A": -1.93, "neighbours_A": {"Al": [2.86, 2.86, 2.86, 2.89, 2.89, 2.89, 2.89, 2.89, 2.89]}, "next_atom_beyond_those_A": 4.03, "Voronoi_volume_A3": 20.9}, "nearest_atom_to_that_site_now_A": 2.72, "over_the_lowest_form_eV": {"r²SCAN+rVV10": 0.67}}, {"form": "G", "antisites": ["Al on Sc, 5.8 Å from the empty site"], "atoms_between_sites": ["Sc"], "element_of_the_empty_site": "Sc", "emptiest_Sc_site_before_it_was_emptied": {"height_A": -1.93, "neighbours_A": {"Al": [2.86, 2.86, 2.86, 2.89, 2.89, 2.89, 2.89, 2.89, 2.89]}, "next_atom_beyond_those_A": 3.74, "Voronoi_volume_A3": 20.9}, "nearest_atom_to_that_site_now_A": 2.62, "over_the_lowest_form_eV": {"r²SCAN+rVV10": 0.8}}, {"form": "H", "antisites": ["Al on Sc, 5.8 Å from the empty site"], "atoms_between_sites": ["Sc"], "element_of_the_empty_site": "Sc", "emptiest_Sc_site_before_it_was_emptied": {"height_A": -1.93, "neighbours_A": {"Al": [2.86, 2.86, 2.86, 2.89, 2.89, 2.89, 2.89, 2.89, 2.89]}, "next_atom_beyond_those_A": 3.73, "Voronoi_volume_A3": 20.9}, "nearest_atom_to_that_site_now_A": 2.61, "over_the_lowest_form_eV": {"r²SCAN+rVV10": 0.81}}, {"form": "I", "antisites": ["Al on Sc, 2.9 Å from the empty site", "Al on Sc, 5.0 Å from the empty site"], "atoms_between_sites": ["Sc"], "element_of_the_empty_site": "Al", "emptiest_Al_site_before_it_was_emptied": {"height_A": -1.79, "neighbours_A": {"Al": [2.83, 2.83, 2.94, 2.94, 2.94, 2.94], "Sc": [2.89, 2.89, 3.03]}, "next_atom_beyond_those_A": 3.61, "Voronoi_volume_A3": 21.4}, "nearest_atom_to_that_site_now_A": 2.73, "over_the_lowest_form_eV": {"r²SCAN+rVV10": 0.85}}], "main_hops": [{"hop": 1, "between_forms": ["D", "B"], "atoms_that_move_A": [["Al", 2.96]], "Al_at_the_top": {"height_A": -1.8, "neighbours_A": {"Al": [2.56, 2.6, 2.68]}, "next_atom_beyond_those_A": 3.06, "Voronoi_volume_A3": 27.2, "Bader_charge_e": -0.44}, "top_over_its_two_ends_eV": {"r²SCAN+rVV10": [0.45, 0.53]}, "top_over_the_lowest_form_eV": {"r²SCAN+rVV10": 0.75}}, {"hop": 2, "between_forms": ["I", "H"], "atoms_that_move_A": [["Al", 3.07]], "Al_at_the_top": {"height_A": -1.8, "neighbours_A": {"Al": [2.6, 2.63, 3.08], "Sc": [2.88]}, "next_atom_beyond_those_A": 3.3, "Voronoi_volume_A3": 26.8}, "top_over_its_two_ends_eV": {"r²SCAN+rVV10": [0.5, 0.54]}, "top_over_the_lowest_form_eV": {"r²SCAN+rVV10": 1.34}}, {"hop": 3, "between_forms": ["H", "C"], "atoms_that_move_A": [["Sc", 3.06]], "Sc_at_the_top": {"height_A": -1.01, "neighbours_A": {"C": [2.68, 3.02, 3.07, 3.11], "Al": [2.79, 2.8, 3.15]}, "next_atom_beyond_those_A": 3.64, "Voronoi_volume_A3": 27.0, "Bader_charge_e": 1.36}, "top_over_its_two_ends_eV": {"r²SCAN+rVV10": [0.86, 1.37]}, "top_over_the_lowest_form_eV": {"r²SCAN+rVV10": 1.66}}, {"hop": 4, "between_forms": ["G", "D"], "atoms_that_move_A": [["Sc", 3.05]], "Sc_at_the_top": {"height_A": -1.03, "neighbours_A": {"C": [2.7, 3.03, 3.07, 3.16], "Al": [2.79, 2.79, 3.14]}, "next_atom_beyond_those_A": 3.62, "Voronoi_volume_A3": 27.0, "Bader_charge_e": 1.36}, "top_over_its_two_ends_eV": {"r²SCAN+rVV10": [0.86, 1.37]}, "top_over_the_lowest_form_eV": {"r²SCAN+rVV10": 1.67}}], "lowest_route_along_[10-1]": {"hops_in_a_repeat": 12, "repeat_A": {"[10-1]": 8.66, "[-12-1]": 5.0}, "highest_hop": 4, "migration_barrier_eV": {"r²SCAN+rVV10": 1.67, "rev-vdW-DF2": 1.65}}, "lowest_route_along_[-12-1]": {"hops_in_a_repeat": 12, "repeat_A": {"[10-1]": 8.66, "[-12-1]": 5.0}, "highest_hop": 4, "migration_barrier_eV": {"r²SCAN+rVV10": 1.67, "rev-vdW-DF2": 1.65}}}], "result": {"in the perfect crystal": {"migration_barrier_eV": {"r²SCAN+rVV10": 3.89, "rev-vdW-DF2": 3.38, "RPBE+D4": 3.58}}, "along [10-1]": {"migration_barrier_eV": {"r²SCAN+rVV10": 1.67, "rev-vdW-DF2": 1.65}}, "along [-12-1]": {"migration_barrier_eV": {"r²SCAN+rVV10": 1.67, "rev-vdW-DF2": 1.65}}, "segregation_energy_eV_negative_if_bound": {"r²SCAN+rVV10": 0.0, "rev-vdW-DF2": 0.02, "RPBE+D4": 0.0}, "easiest_top_over_the_lowest_state_in_the_perfect_crystal_eV": {"r²SCAN+rVV10": 1.67, "rev-vdW-DF2": 1.66}, "easiest_direction_less_the_perfect_crystal_eV": {"r²SCAN+rVV10": -2.22, "rev-vdW-DF2": -1.74}, "agreement": "The methods agree on the sign. In r²SCAN+rVV10 and rev-vdW-DF2 the migration barrier is lower along the interface. They span 0.48 eV, or 22% of the largest.", "with_the_segregation_energy_counted": {"about": "That difference plus the segregation energy is the change in the activation energy of the flux that this defect carries, while it's dilute and in equilibrium with the perfect crystal. A strongly bound one soon fills its sites, and then gains less. Another defect may carry more.", "easiest_direction_less_the_perfect_crystal_eV": {"r²SCAN+rVV10": -2.22, "rev-vdW-DF2": -1.72}, "agreement": "The methods agree on the sign. In r²SCAN+rVV10 and rev-vdW-DF2 that flux has a lower activation energy along the interface. They span 0.50 eV, or 23% of the largest."}, "log10_rates": {"about": "The common logarithm of (kT/h) exp(−E/kT), per second, with that migration barrier as E. The prefactor is assumed, and entropies and correlation are left out, so it may be off by a few powers of ten. It's for a defect that is already there.", "at_100_C": {"easiest direction": {"r²SCAN+rVV10": -9.7, "rev-vdW-DF2": -9.4, "spread": 0.3}, "perfect crystal": {"r²SCAN+rVV10": -39.6, "rev-vdW-DF2": -32.8, "RPBE+D4": -35.5, "spread": 6.8}}, "at_400_C": {"easiest direction": {"r²SCAN+rVV10": 0.6, "rev-vdW-DF2": 0.8, "spread": 0.2}, "perfect crystal": {"r²SCAN+rVV10": -16.0, "rev-vdW-DF2": -12.2, "RPBE+D4": -13.7, "spread": 3.8}}}}, "structures": {"of": "the Sc vacancy, at the interface, relaxed in r²SCAN+rVV10", "cell_A": [[8.6554, 4.9972, 0.0], [-8.6554, 4.9972, 0.0], [0.0, 0.0, 22.6063]], "interface_at_z_A": 11.3, "symbols": "Al Al Al Al Al Al Al Al Al C C C C C C C C C C C C C C C C C C C C C C C C C C C C C C C C Sc Sc Sc Al Al Al Al Al Al Al Al Al Al Al Al Al Al Al Al Al Al Al Al Al Al Al Al Al Al Al Al Al Al Al Al Al Al Al Al Al Al Al Al Al Al Al Al Al C C C C C C C C C C C C C C C C C C C C C C C C C C C C C C C C Sc Sc Sc Sc Sc Sc Sc Sc Sc Sc Sc Sc Sc Sc", "lowest_form_A": [[0.74, 2.06, 20.08], [2.15, -0.39, 20.08], [6.46, -2.94, 20.09], [6.51, 2.06, 20.08], [7.93, -0.39, 20.08], [3.57, 2.06, 20.08], [3.62, 7.06, 20.09], [5.04, 4.61, 20.09], [0.69, 7.06, 20.08], [6.48, 3.74, 16.47], [5.76, 2.49, 16.47], [4.32, 4.99, 16.45], [3.6, 3.74, 16.47], [4.32, 2.49, 16.47], [3.6, 1.25, 16.48], [2.15, 6.24, 16.47], [1.43, 4.99, 16.48], [2.15, 3.74, 16.48], [1.43, 2.49, 16.48], [2.15, 1.24, 16.47], [1.43, -0.0, 16.48], [8.65, 2.49, 16.48], [7.92, 1.24, 16.48], [8.64, -0.0, 16.48], [7.92, -1.25, 16.47], [8.65, -2.5, 16.47], [7.92, -3.75, 16.47], [8.65, 4.99, 16.48], [7.92, 3.74, 16.48], [6.48, 1.25, 16.48], [5.76, -0.01, 16.48], [6.48, -1.26, 16.47], [5.76, -2.5, 16.45], [6.48, 6.24, 16.45], [5.76, 4.99, 16.45], [4.32, -0.01, 16.48], [3.6, -1.26, 16.47], [4.32, 7.49, 16.45], [3.6, 6.24, 16.45], [2.15, 8.74, 16.47], [1.43, 7.49, 16.47], [7.92, 4.58, 20.22], [5.04, -0.42, 20.22], [2.15, 4.58, 20.22], [3.57, 0.43, 22.52], [5.04, -2.11, 22.52], [0.73, 0.43, 22.52], [0.69, 5.43, 22.52], [2.15, 2.89, 22.52], [6.5, 0.43, 22.52], [6.46, 5.42, 22.52], [7.92, 2.88, 22.52], [3.62, 5.43, 22.52], [6.47, -1.25, 2.32], [7.92, -3.75, 2.32], [3.59, -1.25, 2.34], [3.59, 3.76, 2.32], [5.03, 1.25, 2.32], [0.71, 3.75, 2.32], [0.71, 8.75, 2.34], [2.15, 6.25, 2.34], [6.48, 3.75, 2.32], [0.71, 2.07, 4.69], [2.15, -0.45, 4.74], [6.46, -2.91, 4.69], [6.49, 2.09, 4.69], [7.93, -0.4, 4.69], [3.58, 2.07, 4.69], [3.56, 7.1, 4.74], [5.02, 4.6, 4.69], [0.74, 7.1, 4.74], [3.56, 0.36, 7.06], [4.96, -2.06, 7.06], [0.73, 0.36, 7.06], [0.74, 5.48, 7.06], [2.14, 2.97, 7.08], [6.43, 0.4, 7.07], [6.51, 5.4, 7.07], [7.99, 2.93, 7.06], [3.54, 5.48, 7.06], [6.44, -1.24, 9.48], [7.93, -3.77, 9.48], [3.57, -1.25, 9.42], [3.57, 3.78, 9.48], [5.01, 1.23, 9.49], [0.72, 3.78, 9.48], [0.72, 8.74, 9.43], [2.14, 6.27, 9.43], [6.51, 3.76, 9.48], [6.48, 3.74, 13.13], [5.04, 3.74, 13.12], [4.32, 4.99, 13.11], [2.88, 4.99, 13.12], [4.32, 2.49, 13.12], [2.88, 2.49, 13.11], [2.15, 6.24, 13.13], [0.71, 6.24, 13.13], [2.15, 3.74, 13.12], [0.71, 3.74, 13.13], [2.15, 1.24, 13.11], [0.71, 1.24, 13.11], [8.64, 2.49, 13.14], [7.2, 2.49, 13.14], [8.65, -0.01, 13.14], [7.2, -0.01, 13.14], [8.64, -2.5, 13.12], [7.2, -2.5, 13.12], [8.64, 4.99, 13.12], [7.2, 4.99, 13.12], [6.48, 1.24, 13.14], [5.04, 1.24, 13.13], [6.48, -1.25, 13.13], [5.04, -1.25, 13.12], [6.48, 6.24, 13.11], [5.04, 6.24, 13.1], [4.32, -0.01, 13.12], [2.88, -0.01, 13.11], [4.32, 7.49, 13.11], [2.88, 7.49, 13.12], [2.15, 8.74, 13.12], [0.71, 8.74, 13.13], [2.15, 7.91, 22.62], [7.92, -2.08, 22.59], [5.04, 2.91, 22.59], [5.04, 6.25, 2.31], [2.15, 1.25, 2.31], [7.92, 1.25, 2.31], [7.9, 4.6, 4.68], [5.05, -0.4, 4.68], [2.15, 4.57, 4.68], [7.91, -2.08, 7.02], [5.03, 2.92, 7.02], [5.06, 6.24, 9.38], [2.14, 1.29, 9.38], [7.88, 1.24, 9.38]], "top_of_the_easiest_route_A": [[0.74, 2.06, 20.08], [2.15, -0.39, 20.08], [6.46, -2.94, 20.09], [6.51, 2.06, 20.08], [7.93, -0.39, 20.08], [3.57, 2.06, 20.08], [3.62, 7.06, 20.09], [5.04, 4.61, 20.09], [0.69, 7.06, 20.08], [6.48, 3.74, 16.47], [5.76, 2.49, 16.47], [4.32, 4.99, 16.45], [3.6, 3.74, 16.47], [4.32, 2.49, 16.47], [3.6, 1.25, 16.48], [2.15, 6.24, 16.47], [1.43, 4.99, 16.48], [2.15, 3.74, 16.48], [1.43, 2.49, 16.48], [2.15, 1.24, 16.47], [1.43, -0.0, 16.48], [8.65, 2.49, 16.48], [7.92, 1.24, 16.48], [8.64, -0.0, 16.48], [7.92, -1.25, 16.47], [8.65, -2.5, 16.47], [7.92, -3.75, 16.47], [8.65, 4.99, 16.48], [7.92, 3.74, 16.48], [6.48, 1.25, 16.48], [5.76, -0.01, 16.48], [6.48, -1.26, 16.47], [5.76, -2.5, 16.45], [6.48, 6.24, 16.45], [5.76, 4.99, 16.45], [4.32, -0.01, 16.48], [3.6, -1.26, 16.47], [4.32, 7.49, 16.45], [3.6, 6.24, 16.45], [2.15, 8.74, 16.47], [1.43, 7.49, 16.47], [7.92, 4.58, 20.22], [5.04, -0.42, 20.22], [2.15, 4.58, 20.22], [3.58, 0.44, 22.53], [5.04, -2.1, 22.53], [0.73, 0.44, 22.53], [0.69, 5.43, 22.53], [2.15, 2.89, 22.53], [6.5, 0.44, 22.53], [6.46, 5.43, 22.53], [7.92, 2.89, 22.53], [3.62, 5.43, 22.53], [6.47, -1.23, 2.31], [7.92, -3.73, 2.31], [3.6, -1.23, 2.32], [3.59, 3.76, 2.34], [5.04, 1.27, 2.33], [0.71, 3.77, 2.32], [0.7, 8.76, 2.31], [2.15, 6.26, 2.33], [6.48, 3.76, 2.33], [0.72, 2.1, 4.69], [2.16, -0.4, 4.69], [6.47, -2.9, 4.68], [6.46, 2.12, 4.71], [7.92, -0.38, 4.66], [3.6, 2.11, 4.74], [3.6, 7.09, 4.71], [5.04, 4.59, 4.73], [0.7, 7.1, 4.68], [3.55, 0.46, 7.18], [5.03, -2.04, 7.12], [0.72, 0.46, 7.09], [0.7, 5.45, 7.07], [2.15, 2.96, 7.27], [6.45, 0.42, 7.08], [6.49, 5.47, 7.12], [7.92, 3.01, 7.08], [3.61, 5.45, 7.15], [6.5, -1.29, 9.43], [8.16, -3.66, 9.4], [3.6, -1.24, 9.43], [5.05, 6.24, 9.52], [5.11, 0.99, 9.45], [0.61, 3.82, 9.46], [0.76, 8.89, 9.45], [2.24, 6.21, 9.47], [6.64, 3.98, 9.51], [6.48, 3.74, 13.05], [5.04, 3.74, 13.02], [4.32, 4.99, 13.04], [2.88, 5.0, 13.03], [4.32, 2.49, 12.99], [2.88, 2.49, 12.97], [2.15, 6.24, 13.06], [0.71, 6.24, 13.06], [2.15, 3.75, 13.0], [0.71, 3.74, 13.05], [2.15, 1.24, 13.0], [0.71, 1.24, 13.04], [8.65, 2.49, 13.06], [7.2, 2.49, 13.06], [8.64, -0.01, 13.07], [7.2, -0.01, 13.08], [8.64, -2.5, 13.06], [7.2, -2.5, 13.08], [8.64, 4.99, 13.06], [7.2, 4.99, 13.07], [6.48, 1.24, 13.06], [5.04, 1.24, 13.04], [6.48, -1.26, 13.08], [5.04, -1.25, 13.08], [6.48, 6.24, 13.07], [5.04, 6.24, 13.06], [4.32, -0.01, 13.06], [2.88, -0.01, 13.04], [4.32, 7.49, 13.07], [2.88, 7.49, 13.07], [2.15, 8.74, 13.06], [0.71, 8.74, 13.06], [2.15, 7.92, 22.59], [7.93, -2.07, 22.58], [5.04, 2.92, 22.6], [5.04, 6.26, 2.34], [2.16, 1.26, 2.34], [7.92, 1.27, 2.32], [7.93, 4.61, 4.68], [5.03, -0.39, 4.69], [2.14, 4.6, 4.72], [2.11, 7.93, 6.99], [7.93, -2.01, 6.93], [5.05, 2.93, 7.14], [2.98, 2.6, 10.28], [7.94, 1.35, 9.41]]}, "notes_on_the_results": {"doubts": ["For the Sc vacancy, at the interface: in RPBE+D4, the point that the search took for its top along [10-1] lies under its lowest form or another point of that route, so no barrier is given, nor any value that this route might decide.", "For the Sc vacancy, at the interface: in RPBE+D4, the point that the search took for its top along [-12-1] lies under its lowest form or another point of that route, so no barrier is given, nor any value that this route might decide."]}, "run_times": ["r²SCAN+rVV10 stresses of the perfect crystal, for its lattice, in the DFT code (4 atoms): 7 s on 16 vCPUs (AMD EPYC).", "search for forms and paths on the learned potential PET-MAD (135 atoms): 10,003 s on 16 vCPUs (AMD EPYC).", "r²SCAN+rVV10 relaxations of forms, paths and saddles in the DFT code, 25 runs (107 to 135 atoms): 122 to 2,418 s each on 8 vCPUs (AMD EPYC, Intel Xeon).", "search for forms and paths on the learned potential PET-MAD, 10 runs (107 to 135 atoms): 2 to 1,179 s each on 8 vCPUs (AMD EPYC, Intel Xeon).", "r²SCAN+rVV10 single point, with a search for lower electronic states, in the DFT code, 14 runs (135 to 136 atoms): 237 to 1,318 s each on 16 vCPUs (AMD EPYC, Intel Xeon, Intel Xeon 6975P-C, Intel Xeon Platinum 8488C).", "rev-vdW-DF2 stresses of the perfect crystal, for its lattice, in the DFT code (4 atoms): 7 s on 16 vCPUs (AMD EPYC).", "rev-vdW-DF2 single point, with a search for lower electronic states, in the DFT code, 3 runs (135 atoms): 177 to 262 s each on 16 vCPUs (Intel Xeon 6975P-C, Intel Xeon Platinum 8375C).", "RPBE+D4 stresses of the perfect crystal, for its lattice, in the DFT code (4 atoms): 8 s on 16 vCPUs (AMD EPYC).", "RPBE+D4 single point, with a search for lower electronic states, in the DFT code, 3 runs (135 atoms): 140 to 329 s each on 16 vCPUs (Intel Xeon 6975P-C, Intel Xeon Platinum 8259CL).", "rev-vdW-DF2 single point, with a search for lower electronic states, in the DFT code (136 atoms): 17 s on one H200.", "RPBE+D4 single point, with a search for lower electronic states, in the DFT code (136 atoms): 14 s on one H200.", "r²SCAN+rVV10 single point, with a search for lower electronic states, in the DFT code, 13 runs (107 to 108 atoms): 185 to 458 s each on 8 vCPUs (AMD EPYC, Intel Xeon).", "rev-vdW-DF2 single point, with a search for lower electronic states, in the DFT code, 3 runs (107 to 108 atoms): 97 to 158 s each on 8 vCPUs (AMD EPYC).", "RPBE+D4 single point, with a search for lower electronic states, in the DFT code, 3 runs (107 to 108 atoms): 90 to 128 s each on 8 vCPUs (AMD EPYC)."]}